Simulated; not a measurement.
{"formula": "LiCm5S8", "space_group": "I-4", "property": "magnetic ordering temperature, exchange couplings and magnons", "method": {"name": "r²SCAN fit to collinear orders' energies, with a classical Monte Carlo", "program": "The DFT code and UppASD 6.0.2", "known_error": "Our tests had too few crystals with such spins to give its error."}, "notes": ["These values belong to the calculated collinear order, which may well not be the real one, and another order would have others.", "The couplings are from the energies of collinear orders, with the relaxed crystal held. 23 runs were made, in cells of up to 28 atoms. The k-meshes have 18 to 32 points.", "The Curie–Weiss temperature is much rougher than an ordering temperature, and can have the wrong sign where couplings compete.", "With the same couplings, quantum spins S would have mean-field and Curie–Weiss temperatures (S + 1)/S times as large as these classical ones.", "An element's sites are numbered as they come in the structure.", "The remaining notes are on the crystal's structure and ground state.", "Nearly all the compounds of Cm from which the hull is built are copies of like elements' compounds, so a missing competing phase is likelier than usual.", "The gap in r²SCAN is typically 20 to 30% too narrow, by our tests.", "With spin–orbit coupling a gap in r²SCAN is usually too narrow, so it needn't be nearer the real one than the gap without.", "r²SCAN can choose the wrong magnetic order, or give one to a crystal that really has none."], "caution": "The crystal's structure or ground state is in some doubt; see the notes after the results.", "structure": {"cell": {"a": 8.429, "c": 8.514}, "sites": [["Li", "2a", 0, 0, 0], ["Cm", "2c", 0, 0.5, 0.25], ["Cm", "8g", 0.1314, 0.253, 0.6294], ["S", "8g", 0.0695, 0.3171, 0.9504], ["S", "8g", 0.0734, 0.1829, 0.3145]], "relaxed_in": "r²SCAN", "starting_structure": "a guess, made by putting other elements into another crystal's structure, with its cell estimated from like compounds, by learned potentials and a fit to DFT's volumes"}, "values": {"curie_temperature_K": null}, "ground_state": {"method": "r²SCAN", "program": "dft", "energy_above_hull_meV_per_atom": 15, "magnetic_order": "ferrimagnetic", "kind_of_order_is_decided_in_this_method": false}, "notes_on_the_results": {"notes": ["Because of the f moments of Cm, none of the figures below is given as a value.", "They are fitted to E = −Σ J e·e over pairs of unit vectors, so a positive J favours parallel spins. There are 16 couplings, out to 7.3 Å, which take in those of longer bonds. Of the couplings, 2 are too small to tell from none, and taken as none. The fit has no separate term for 4 bonds within that reach, the shortest at 7.32 Å, so their couplings are either missing or taken in by others. The fit misses the energies by 0.04 meV per spin, where those energies span 15 meV per spin. The spins are Cm1 7.0 and Cm2 7.0 μB, by the orders' net moments. Spin–orbit coupling is left out, and the functional describes the f moments of Cm badly, so what follows may be far from the truth.", "The chief couplings in meV, each with the first atom's number of such neighbours and how their spins lie: Cm1–Cm2 −2.50 (4 at 3.91 Å, half opposed), −2.71 (4 at 4.00 Å, half opposed), −0.42 (4 at 5.79 Å, half opposed), −0.59 (4 at 5.82 Å, half opposed), +0.12 (4 at 7.10 Å, half opposed); Cm2–Cm2 −2.34 (2 at 3.92 Å, opposed), −3.21 (2 at 4.05 Å, opposed), −0.36 (1 at 4.71 Å, parallel), +0.06 (2 at 4.71 Å, parallel), −0.43 (2 at 5.71 Å, opposed), −0.42 (2 at 5.73 Å, opposed), +0.13 (2 at 7.17 Å, opposed), +0.14 (2 at 7.27 Å, opposed); Cm1–Cm1 −0.24 (8 at 7.32 Å, parallel).", "All of one atom's couplings add up to: Cm1 −1.89, Cm2 +12.0 meV. In such a sum each counts as positive where it favours this order. In the model, parallel spins lie 15 meV per spin above this order, with the structure held.", "Cooled in UppASD, the model ends in a spiral or canted state, 0.68 meV per spin below this order. That gain is 12.9% of the cooled state's energy. In that state the Cm1–Cm2 pairs at 3.91 Å that are parallel in this order have a mean cosine of −0.13, and the Cm1–Cm2 pairs at 4.00 Å that are parallel in this order have a mean cosine of −0.52.", "In a classical Monte Carlo (UppASD) the cooled state orders at 27 K, against 47 K in mean field. That state isn't the collinear order that was calculated. The Curie–Weiss temperature is −78 K for these classical spins. In a ferrimagnet the Curie–Weiss temperature describes only the susceptibility far above the transition, and says little about the transition itself.", "The remaining notes are on the crystal's structure and ground state.", "The magnetic order is undecided, since most of the net moment is that of Cm spins, alone or in chains or layers, on which the other spins' couplings largely cancel, and no order was obtained that differs only in that these alternate.", "In rougher runs, whose k-points may differ, another magnetic order lies only 1.7 meV per Cm above the one that is given, and has a gap in r²SCAN that is about 0.3 eV wider."]}, "run_times": {"this_property": ["r²SCAN single point, 4 runs (14 atoms, 32 k-points, spin-polarised): 34 to 83 s each on 4 vCPUs (Intel Xeon), summing to 3.4 min.", "r²SCAN single point, 19 runs (28 atoms, spin-polarised): from 20 s (3×3×3 k-mesh) to 89 s (18 k-points) on 16 vCPUs (Intel Xeon), summing to 13 min.", "UppASD, classical Heisenberg Monte Carlo temperature scan with the model's ground state (5 spins and 54 couplings per cell, supercells of some thousands of spins): 4.3 min on 16 vCPUs (Intel Xeon).", "Together these used 4.8 vCPU-hours."]}}